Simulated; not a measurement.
{"material": "amorphous Si₈₀Mg₂₀ oxynitride with 39% N", "family": "silicate, aluminate and oxynitride glasses", "design": {"Al": 0, "Mg": 20, "Sr": 0, "La": 0, "Y": 0, "Sc": 0, "Ta": 0, "Ti": 0, "nitrogen": 39}, "nominal_atomic_percent": {"Si": 31.92, "Mg": 7.98, "O": 36.66, "N": 23.44}, "method": "One small cell of this glass, which a learned potential quenched from the melt. r²SCAN in the DFT code relaxed the atoms without spin, in a cell whose volume the potential had set, and HSE06 was run on the result. A gap lies between a cell's highest filled and lowest empty levels at Γ, so tail and defect states count. The formation energy is from the elements' crystals and O₂ and N₂ molecules, with no correction. The quench is many orders of magnitude faster than any real melt's, and the glass has no hydrogen or pores, so a deposited film may be denser or lighter. This composition may crystallise, unmix or lose nitrogen when it is really melted.", "check_against_measurements": "None of these values has been checked against measurements.", "atoms_in_the_cell": {"Mg": 6, "N": 18, "O": 29, "Si": 25}, "shows_crystalline_order": false, "formation_energy_ev_per_atom": -2.132, "r2scan_gap_ev": 4.354, "hse06_gap_ev": 5.288, "relaxation": {"converged": true, "steps": 5, "energy_change_ev": -0.118, "largest_force_left_ev_per_angstrom": 0.058}, "structure_from_the_learned_potential": {"cubic_cell_side_angstrom": 9.886, "positions_angstrom": {"Mg": [[5.695, 7.15, 2.652], [6.774, 9.707, 7.761], [5.938, 3.763, 7.406], [1.856, 0.041, 8.401], [8.005, 5.363, 8.586], [6.239, 6.679, 6.079]], "N": [[3.904, 4.675, 0.507], [1.846, 9.783, 3.314], [5.443, 8.659, 6.614], [5.9, 2.669, 1.461], [8.388, 4.025, 0.569], [5.46, 9.819, 0.365], [4.483, 0.236, 4.528], [2.655, 8.543, 5.658], [1.194, 4.047, 0.234], [5.941, 5.148, 1.852], [0.86, 8.284, 7.776], [9.441, 1.876, 4.383], [0.257, 9.794, 5.555], [9.443, 6.475, 9.693], [5.051, 7.397, 0.451], [2.358, 2.076, 4.766], [3.151, 4.053, 7.817], [7.521, 7.865, 1.647]], "O": [[0.243, 7.074, 5.333], [3.011, 1.053, 7.044], [2.531, 1.894, 9.226], [7.862, 3.544, 7.704], [0.927, 1.307, 1.23], [6.247, 7.719, 4.386], [2.18, 6.331, 9.231], [7.963, 6.191, 6.707], [7.961, 3.737, 3.182], [3.572, 6.582, 7.069], [2.69, 4.778, 5.157], [7.245, 0.174, 4.928], [8.163, 1.103, 6.993], [6.062, 5.3, 8.82], [7.347, 8.32, 8.854], [5.218, 5.012, 6.081], [9.679, 6.02, 2.136], [3.668, 3.61, 3.006], [0.051, 1.909, 8.722], [3.848, 7.868, 3.085], [0.438, 5.564, 7.45], [2.68, 9.284, 0.721], [5.034, 2.215, 8.767], [7.371, 1.422, 9.318], [4.696, 2.465, 6.339], [9.344, 4.499, 5.242], [0.963, 3.814, 3.291], [0.251, 8.635, 1.364], [3.561, 8.797, 8.416]], "Si": [[2.583, 4.762, 9.351], [5.89, 1.578, 0.158], [5.264, 5.707, 0.262], [3.215, 8.949, 4.038], [4.099, 8.778, 0.089], [6.599, 8.381, 0.364], [8.399, 2.163, 8.269], [9.405, 5.836, 6.111], [1.103, 2.374, 0.018], [0.773, 6.804, 8.525], [3.634, 5.073, 6.458], [3.74, 1.419, 5.541], [7.214, 3.901, 1.741], [5.866, 9.166, 5.014], [0.967, 8.342, 6.089], [1.061, 0.973, 4.438], [9.092, 7.377, 1.311], [4.679, 3.884, 1.799], [2.405, 3.621, 4.04], [8.67, 0.757, 5.443], [9.72, 5.01, 0.804], [3.825, 8.175, 6.892], [1.415, 9.687, 1.695], [9.362, 3.528, 3.97], [3.582, 2.373, 7.942]]}}, "structure_relaxed_by_dft": {"cubic_cell_side_angstrom": 9.886, "positions_angstrom": {"Mg": [[5.709, 7.146, 2.668], [6.789, 9.668, 7.778], [5.938, 3.793, 7.409], [1.86, 0.028, 8.38], [8.003, 5.394, 8.576], [6.26, 6.692, 6.072]], "N": [[3.908, 4.68, 0.513], [1.85, 9.81, 3.313], [5.439, 8.659, 6.607], [5.909, 2.689, 1.43], [8.377, 4.042, 0.535], [5.454, 9.801, 0.331], [4.495, 0.254, 4.52], [2.66, 8.566, 5.639], [1.201, 4.049, 0.264], [5.944, 5.145, 1.872], [0.845, 8.283, 7.765], [9.437, 1.878, 4.386], [0.264, 9.8, 5.556], [9.448, 6.482, 9.695], [5.044, 7.388, 0.433], [2.352, 2.082, 4.813], [3.157, 4.065, 7.827], [7.494, 7.816, 1.632]], "O": [[0.252, 7.08, 5.319], [3.024, 1.056, 7.063], [2.523, 1.9, 9.228], [7.845, 3.537, 7.706], [0.899, 1.289, 1.211], [6.259, 7.736, 4.386], [2.176, 6.33, 9.232], [7.975, 6.204, 6.702], [7.978, 3.737, 3.161], [3.552, 6.59, 7.024], [2.722, 4.774, 5.151], [7.252, 0.165, 4.963], [8.18, 1.093, 7.015], [6.069, 5.3, 8.836], [7.351, 8.271, 8.846], [5.227, 5.025, 6.081], [9.634, 6.003, 2.151], [3.662, 3.58, 3.004], [0.037, 1.938, 8.725], [3.869, 7.896, 3.063], [0.455, 5.571, 7.432], [2.658, 9.277, 0.714], [5.028, 2.218, 8.773], [7.364, 1.388, 9.322], [4.688, 2.488, 6.358], [9.335, 4.503, 5.241], [0.971, 3.79, 3.301], [0.239, 8.62, 1.415], [3.545, 8.772, 8.416]], "Si": [[2.585, 4.769, 9.364], [5.882, 1.56, 0.16], [5.269, 5.706, 0.271], [3.226, 8.973, 4.015], [4.084, 8.759, 0.092], [6.59, 8.35, 0.344], [8.378, 2.167, 8.285], [9.418, 5.851, 6.102], [1.096, 2.377, 0.021], [0.764, 6.801, 8.515], [3.652, 5.077, 6.457], [3.758, 1.416, 5.553], [7.22, 3.904, 1.721], [5.868, 9.167, 5.019], [0.975, 8.342, 6.081], [1.06, 0.983, 4.452], [9.078, 7.367, 1.322], [4.684, 3.895, 1.808], [2.412, 3.614, 4.056], [8.673, 0.758, 5.456], [9.713, 5.018, 0.798], [3.828, 8.179, 6.884], [1.407, 9.678, 1.703], [9.361, 3.529, 3.971], [3.589, 2.384, 7.94]]}}, "run_times": ["a learned potential's quench at 7 K/ps in LAMMPS, 4 melts to a run, 4 runs (401 atoms): 3,437 to 3,903 s each on 4 vCPUs (AMD EPYC).", "a learned potential's quench of 6 small cells in LAMMPS (78 atoms): 375 s on 4 vCPUs (AMD EPYC).", "r²SCAN relaxation, 6 runs (77 to 82 atoms): 13 to 43 s each on 16 vCPUs (AMD EPYC, Intel Xeon).", "r²SCAN single point, 6 runs (77 to 82 atoms): 5 to 11 s each on 16 vCPUs (AMD EPYC, Intel Xeon).", "HSE06 single point, 6 runs (77 to 82 atoms): 16 to 29 s each on 16 vCPUs (Intel Xeon)."]}